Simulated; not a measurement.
{"property": "ideal strength in uniaxial strain", "host": "CdTe", "host_structure": "zinc-blende", "load": "uniaxial strain normal to (1 1 1)", "series": ["Ideal strengths of zinc-blende CdTe", "The ideal strength of zinc-blende crystals in uniaxial strain normal to (1 1 1)"], "definition": "The crystal is stretched along z, the normal to (1 1 1), with that plane's lattice held, as in a film on a rigid substrate. Its atoms relax, and its planes may slide. The x axis is along [1 -1 0]. The ideal strength is the first peak of the true stress against the engineering strain, along a path that keeps the cell's periodicity and the symmetry that the load leaves. It is an upper bound for a crystal with no defects, and real ones usually fail far below it.", "method": "r²SCAN, PBEsol and RPBE each relaxed the crystal and followed its own path, in VASP 6.6.1 (a patched build), in a cell of 2 atoms with 3,456 k-points and Gaussian smearing of 0.1 eV. All values are from plane waves to 600 eV and the PAW datasets Cd_GW and Te (but Te_GW in HSE06). Stresses were corrected for the basis's Pulay stress. An optimiser of ours relaxed whatever the load's symmetry leaves free, until what was left should change the stress by about 1% or 0.02 GPa, though a point, even the peak, can be some 6% high where the crystal is about to give way. The highest point was then nudged, within that symmetry, and relaxed again more tightly. A fall of under 2% or 0.03 GPa isn't counted as a peak. The peak is the highest calculated point, so its strain can be off by half a step, and its stress can be about 2% low. HSE06 is a single point at r²SCAN's peak, on 108 k-points. Its stress is the slope of its energy along that path, with r²SCAN's change to the finer mesh added, so it only estimates its own peak. The runs had no spin. r²SCAN's path was tested near its highest stress, and further back if it was unstable there. The test took the phonons by finite displacements (Phonopy), at the 16 wavevectors of a supercell of 32 atoms with 27 k-points, and long waves in every direction from the elastic constants under that stress. It misses instabilities at other wavevectors, and any that has healed by that strain. Wavevectors are in the conventional cell's reciprocal vectors. Gaps are those on the k-mesh. There is no spin–orbit coupling, zero-point motion or temperature.", "known_errors": "Values of this sort haven't been checked against measurements. In a sample of cases, a finer k-mesh with less smearing moved most peaks by under 1%, but several metals' by up to 7%. Where a curve pauses, the mesh can also decide whether that pause counts as the first peak, and so change the value severalfold. Single points in a second code, our DFT code, on the same structures gave most peak stresses within 2%, and all over 1 GPa within 6%. Where PBEsol's peak was estimated in the same way as HSE06's, as a test, it missed that functional's own by 1% at the median, but by over 10% in a few cases.", "peak_stress_GPa": {"r2SCAN": 6.08, "PBEsol": 6.43, "RPBE": 3.96, "HSE06": 5.78}, "agreement": "The methods span 2.47 GPa, or 44% of their mean size.", "strain_at_the_peak_percent": {"r2SCAN": 13.5, "PBEsol": 14.2, "RPBE": 11.4}, "how_the_path_ends": {"r2SCAN, PBEsol and RPBE": "The stress passes through a smooth peak."}, "earlier_instability": "In r²SCAN no tested phonon or long wave is clearly unstable at a strain of 12.0%, where the stress is 98% of its highest.", "peak_stress_over_modulus_under_this_load_r2SCAN": 0.09, "unstrained_crystal": {"space_group": "F-43m (216)", "conventional_cell_to_which_the_indices_refer": {"r2SCAN": {"a_ang": 6.554}, "PBEsol": {"a_ang": 6.489}, "RPBE": {"a_ang": 6.717}}, "modulus_under_this_load_from_the_elastic_constants_r2SCAN_GPa": 67, "the_same_from_a_parabola_through_the_path's_first_three_points_r2SCAN_GPa": 67, "structure_r2SCAN": {"cell_ang": [[-2.317, -1.338, 3.784], [2.317, -1.338, 3.784], [0.0, 2.675, 3.784]], "atoms_ang": ["Cd 0.000 0.000 0.000", "Te 0.000 0.000 2.838"]}}, "path_r2SCAN": {"columns": ["strain_percent", "stress_GPa", "energy_meV_per_atom", "volume_change_percent", "the_Cd–Te_bond_that_stretches_most_ang", "gap_eV"], "rows": ["0.0 | 0.0 | 0.0 | 0.0 | 2.838 | 1.16", "1.2 | 0.79 | 1.0 | 1.2 | 2.854 | 1.1", "3.0 | 1.93 | 6.4 | 3.0 | 2.883 | 1.01", "6.0 | 3.64 | 24.9 | 6.0 | 2.939 | 0.86", "9.0 | 5.04 | 53.7 | 9.0 | 3.009 | 0.72", "12.0 | 5.96 | 90.1 | 12.0 | 3.11 | 0.64", "13.5 | 6.08 | 109.9 | 13.5 | 3.186 | 0.67", "15.0 | 5.96 | 129.8 | 15.0 | 3.27 | 0.72", "18.0 | 4.99 | 166.2 | 18.0 | 3.477 | 0.92"]}, "tests_of_stability_r2SCAN": {"columns": ["strain_percent", "lowest_phonon", "stiffness_of_the_softest_long_wave_GPa"], "rows": ["12.0 | 0.98 THz at q = (1, 0, 0) | 7.1"]}, "path_PBEsol_strain_percent_and_stress_GPa": "0.0 0.0; 1.2 0.8; 3.0 1.96; 6.0 3.7; 9.0 5.15; 12.0 6.14; 14.2 6.43; 15.0 6.4; 15.8 6.32; 16.5 6.16; 18.0 5.73", "path_RPBE_strain_percent_and_stress_GPa": "0.0 0.0; 1.2 0.63; 3.0 1.52; 6.0 2.8; 9.0 3.7; 10.5 3.93; 11.4 3.96; 12.0 3.96; 12.8 3.87; 13.5 3.73; 15.0 3.35", "at_the_highest_stress_r2SCAN": {"space_group": "R3m (160)", "stresses_xx_yy_zz_yz_xz_xy_GPa_tension_positive": [1.85, 1.85, 6.08, 0.0, 0.0, 0.0], "bonds_in_the_cell_with_their_lengths_unstrained_and_here_ang": ["1 Cd–Te: 2.84 to 3.19", "3 Cd–Te: 2.84 to 2.90"], "structure": {"cell_ang": [[-2.317, -1.338, 4.295], [2.317, -1.338, 4.295], [0.0, 2.675, 4.295]], "atoms_ang": ["Cd 0.000 0.000 0.017", "Te 0.000 0.000 3.203"]}}, "gaps_there_on_HSE06's_mesh_eV": {"HSE06": 0.97, "r2SCAN": 0.66}, "run_times": ["r²SCAN relaxation of the crystal, in VASP (2 atoms): 207 s on 16 vCPUs (AMD EPYC).", "r²SCAN relaxations along the path, in VASP, 2 runs (2 atoms): 281 to 1,206 s each on 16 vCPUs (AMD EPYC, Intel Xeon).", "HSE06 single point at the peak, in VASP (2 atoms): 312 s on 32 vCPUs (AMD EPYC).", "r²SCAN single point at the peak, in VASP (2 atoms): 20 s on 16 vCPUs (Intel Xeon).", "r²SCAN phonons and stiffness of the unstrained crystal, in VASP (32 atoms): 2,375 s on 32 vCPUs (AMD EPYC).", "r²SCAN phonons and stiffness of the strained crystal, in VASP (32 atoms): 2,627 s on 32 vCPUs (Intel Xeon).", "PBEsol relaxation of the crystal, in VASP (2 atoms): 34 s on 16 vCPUs (AMD EPYC).", "PBEsol relaxations along the path, in VASP (2 atoms): 519 s on 16 vCPUs (AMD EPYC).", "RPBE relaxation of the crystal, in VASP (2 atoms): 53 s on 16 vCPUs (AMD EPYC).", "RPBE relaxations along the path, in VASP (2 atoms): 476 s on 16 vCPUs (AMD EPYC)."]}